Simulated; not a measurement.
{"series": "Pairs of Cl on a site of C with a defect between the sites in 4H-SiC, at the charge +2", "what_changes": "the partner", "about": "These values are gathered from the members' own records, and the series may have further members that aren't given here. A pair of members is compared in the methods that have both. The methods disagree on it if two put it in opposite orders, each by more than any stated margin, and it's otherwise too close to tell if one is within that margin. Signs are counted likewise. A percentage is null where the mean size is within the margin. Agreement between methods doesn't show that they're right.", "quantities": [{"quantity": "the relaxation volume with the Fermi level tied to the conduction band's edge, in Å³", "methods_and_checks": ["Plane-wave PAW DFT, from supercells' stresses, with each method on its own lattice. Against measurements, and as a share of their mean size, HSE06 missed the volumes of 12 dopants in Si, Ge, GaAs and diamond by 20% on average, the pressure shifts of 16 levels in Si, Ge, GaAs and InP by 19%, and the traceless dipoles of 6 defects in Si and diamond by 26%, with every clear sign right. Most of those levels' shifts are largely the band's own. No other host was checked, and so no oxide or nitride."], "members": [{"member": "an interstitial F", "HSE06": 18.2, "DD-r²SCAN": 18.4, "r²SCAN": 18.8}, {"member": "an interstitial H", "HSE06": 13.8, "DD-r²SCAN": 14.0, "r²SCAN": 14.2}], "agreement": {"margin": 0.7, "all methods": {"on_each_member's_sign": {"agree": 2, "disagree": 0}, "on_each_pair's_order": {"agree": 1, "disagree": 0}}, "DD-r²SCAN against HSE06": {"on_each_member's_sign": {"agree": 2, "disagree": 0}, "on_each_pair's_order": {"agree": 1, "disagree": 0}, "mean_difference": 0.2, "mean_absolute_difference_as_percent_of_the_mean_size": 1.2, "mean_absolute_difference_in_changes_between_members_as_percent_of_their_mean_size": 0.0}, "r²SCAN against HSE06": {"on_each_member's_sign": {"agree": 2, "disagree": 0}, "on_each_pair's_order": {"agree": 1, "disagree": 0}, "mean_difference": 0.5, "mean_absolute_difference_as_percent_of_the_mean_size": 3.1, "mean_absolute_difference_in_changes_between_members_as_percent_of_their_mean_size": 4.5}}}]}